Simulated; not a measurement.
{"material": "amorphous Si₄₀Y₄₀La₂₀ oxynitride with 19% N", "family": "silicate, aluminate and oxynitride glasses", "design": {"Al": 0, "Mg": 0, "Sr": 0, "La": 20, "Y": 40, "Sc": 0, "Ta": 0, "Ti": 0, "nitrogen": 19}, "nominal_atomic_percent": {"Si": 15.67, "Y": 15.67, "La": 7.83, "O": 49.27, "N": 11.56}, "method": "One small cell of this glass, which a learned potential quenched from the melt. r²SCAN in the DFT code relaxed the atoms without spin, in a cell whose volume the potential had set, and HSE06 was run on the result. A gap lies between a cell's highest filled and lowest empty levels at Γ, so tail and defect states count. The formation energy is from the elements' crystals and O₂ and N₂ molecules, with no correction. The quench is many orders of magnitude faster than any real melt's, and the glass has no hydrogen or pores, so a deposited film may be denser or lighter. This composition may crystallise, unmix or lose nitrogen when it is really melted.", "check_against_measurements": "None of these values has been checked against measurements.", "atoms_in_the_cell": {"La": 6, "N": 9, "O": 39, "Si": 12, "Y": 13}, "shows_crystalline_order": false, "formation_energy_ev_per_atom": -3.067, "r2scan_gap_ev": 2.443, "hse06_gap_ev": 3.304, "relaxation": {"converged": true, "steps": 7, "energy_change_ev": -0.128, "largest_force_left_ev_per_angstrom": 0.051}, "structure_from_the_learned_potential": {"cubic_cell_side_angstrom": 10.338, "positions_angstrom": {"La": [[0.139, 9.321, 5.2], [7.384, 7.271, 5.528], [0.943, 5.308, 7.032], [2.084, 9.74, 8.754], [7.088, 1.0, 6.094], [3.723, 8.359, 5.687]], "N": [[3.866, 6.437, 2.934], [4.958, 1.849, 6.611], [9.173, 7.118, 1.837], [7.909, 9.73, 1.744], [3.862, 3.932, 0.813], [8.439, 3.124, 8.019], [7.725, 7.988, 9.87], [5.562, 3.282, 8.953], [9.311, 4.474, 2.95]], "O": [[5.412, 5.842, 9.659], [5.956, 0.339, 3.612], [9.0, 2.401, 1.205], [1.075, 3.351, 1.594], [3.369, 1.545, 8.748], [9.637, 4.746, 0.156], [4.54, 10.038, 1.394], [5.571, 8.126, 4.219], [2.148, 8.042, 1.269], [2.102, 10.233, 6.388], [7.464, 5.393, 7.058], [7.25, 3.33, 5.499], [9.626, 1.273, 6.37], [4.961, 3.747, 4.074], [3.161, 4.343, 7.022], [3.662, 1.558, 2.877], [6.107, 1.911, 1.597], [1.807, 3.066, 4.681], [4.0, 8.467, 8.781], [4.993, 6.564, 6.517], [0.412, 0.414, 3.23], [6.776, 4.243, 0.71], [5.984, 0.627, 8.916], [9.319, 0.997, 9.142], [2.054, 7.322, 6.915], [9.602, 6.6, 8.563], [8.074, 9.514, 4.587], [6.272, 7.56, 1.685], [9.625, 6.896, 4.57], [9.642, 4.202, 5.828], [2.175, 8.447, 3.815], [1.872, 5.404, 9.314], [1.149, 6.137, 2.742], [0.892, 2.611, 8.012], [8.724, 8.715, 7.242], [8.115, 1.565, 3.699], [1.612, 0.666, 0.375], [6.585, 5.861, 3.662], [10.327, 8.785, 9.612]], "Si": [[8.238, 4.019, 6.607], [9.778, 6.157, 3.105], [5.486, 6.944, 3.069], [4.943, 1.834, 8.315], [5.232, 4.296, 10.312], [7.884, 8.041, 1.308], [7.585, 0.061, 3.272], [9.708, 1.984, 7.887], [9.037, 8.166, 8.747], [2.425, 7.236, 2.684], [9.832, 3.801, 1.453], [5.07, 0.942, 2.337]], "Y": [[5.611, 9.01, 10.105], [3.142, 3.905, 2.941], [2.663, 2.114, 6.426], [2.189, 3.142, 9.987], [3.734, 6.271, 8.361], [2.364, 10.231, 2.253], [7.336, 2.164, 10.01], [7.735, 5.507, 9.377], [9.848, 0.361, 0.877], [6.9, 3.664, 3.009], [0.553, 6.666, 0.231], [5.223, 4.28, 6.124], [10.118, 2.569, 4.191]]}}, "structure_relaxed_by_dft": {"cubic_cell_side_angstrom": 10.338, "positions_angstrom": {"La": [[0.146, 9.353, 5.119], [7.402, 7.251, 5.533], [0.972, 5.313, 7.018], [2.057, 9.777, 8.717], [7.091, 0.986, 6.099], [3.732, 8.355, 5.688]], "N": [[3.874, 6.426, 2.973], [4.97, 1.832, 6.615], [9.188, 7.15, 1.868], [7.885, 9.736, 1.726], [3.855, 3.961, 0.806], [8.435, 3.085, 8.027], [7.712, 7.956, 9.892], [5.57, 3.246, 8.974], [9.321, 4.482, 2.944]], "O": [[5.447, 5.818, 9.647], [5.941, 0.33, 3.62], [9.016, 2.411, 1.192], [1.083, 3.37, 1.584], [3.375, 1.533, 8.734], [9.638, 4.774, 0.164], [4.551, 10.055, 1.404], [5.593, 8.109, 4.244], [2.167, 8.009, 1.256], [2.054, 10.262, 6.361], [7.412, 5.341, 7.052], [7.25, 3.298, 5.499], [9.633, 1.279, 6.338], [4.948, 3.742, 4.06], [3.187, 4.347, 7.042], [3.645, 1.531, 2.921], [6.079, 1.938, 1.622], [1.788, 3.131, 4.686], [3.983, 8.504, 8.801], [5.006, 6.593, 6.546], [0.418, 0.411, 3.206], [6.794, 4.24, 0.714], [5.995, 0.602, 8.9], [9.376, 0.966, 9.109], [2.095, 7.34, 6.938], [9.578, 6.615, 8.54], [8.067, 9.502, 4.563], [6.27, 7.549, 1.708], [9.663, 6.867, 4.598], [9.622, 4.195, 5.845], [2.161, 8.447, 3.799], [1.858, 5.42, 9.284], [1.163, 6.122, 2.739], [0.917, 2.595, 7.972], [8.626, 8.751, 7.283], [8.116, 1.558, 3.675], [1.601, 0.651, 0.383], [6.592, 5.852, 3.676], [10.308, 8.776, 9.615]], "Si": [[8.225, 3.989, 6.618], [9.789, 6.16, 3.117], [5.497, 6.939, 3.093], [4.946, 1.814, 8.319], [5.25, 4.281, 10.315], [7.876, 8.038, 1.325], [7.564, 0.058, 3.259], [9.737, 1.975, 7.866], [9.005, 8.174, 8.756], [2.432, 7.228, 2.683], [9.843, 3.806, 1.447], [5.057, 0.952, 2.362]], "Y": [[5.584, 9.015, 10.12], [3.128, 3.954, 2.93], [2.677, 2.127, 6.399], [2.193, 3.158, 9.977], [3.745, 6.292, 8.373], [2.376, 10.225, 2.236], [7.329, 2.147, 10.006], [7.73, 5.51, 9.376], [9.851, 0.371, 0.879], [6.899, 3.649, 3.013], [0.551, 6.679, 0.209], [5.226, 4.284, 6.117], [10.111, 2.609, 4.241]]}}, "run_times": ["a learned potential's quench at 7 K/ps in LAMMPS, 4 melts to a run, 4 runs (401 to 403 atoms): 4,401 to 4,454 s each on 4 vCPUs (AMD EPYC).", "a learned potential's quench of 6 small cells in LAMMPS (79 atoms): 160 s on 4 vCPUs (Intel Xeon).", "r²SCAN relaxation, 6 runs (79 to 82 atoms): 29 to 52 s each on 16 vCPUs (AMD EPYC).", "r²SCAN single point, 6 runs (79 to 82 atoms): 8 to 13 s each on 16 vCPUs (AMD EPYC, Intel Xeon).", "HSE06 single point, 6 runs (79 to 82 atoms): 15 to 26 s each on 16 vCPUs (AMD EPYC)."]}